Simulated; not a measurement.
{"series": "Wet etching of Si(OH)₃–OSi(OH)₃ by OH⁻", "what_changes": "the number of explicit waters", "about": "These values are gathered from the members' own records, and the series may have further members that aren't given here. A pair of members is compared in the methods that have both. The methods disagree on it if two put it in opposite orders, each by more than any stated margin, and it's otherwise too close to tell if one is within that margin. Signs are counted likewise. A percentage is null where the mean size is within the margin. Agreement between methods doesn't show that they're right.", "quantities": [{"quantity": "the free-energy barrier at 25 °C, in kJ/mol, as the largest rise from the separate reactants, their complex or an intermediate", "methods_and_checks": ["Each cluster is a free molecule, whose name gives the bond that breaks after a dash, or as atoms 1 and 2 of its SMILES, and one step's rate isn't a film's etch rate. The functionals' values are def2-TZVPD single points by PySCF 2.15.1, in SMD water unless another continuum is named, on B3LYP-D4's structures, which a learned potential proposed, and with B3LYP-D4's vibrations. Any CCSD(T) is Psi4 1.11's DLPNO, with MP2's correction to the basis limit and ωB97M-V's solvation. The separate reactants are the cluster alone, and the etchant with its waters, each at 1 mol/L but for water, which is pure. Every method's barrier is along the path whose top is the lowest found by ωB97M-V, though it may start from a minimum beside that path, and every method's highest free energy is on that same path, which needn't be the lowest by the other methods. These calculations missed their check against measurements. ωB97M-V's barriers are 13 kJ/mol (17%) off on average for molecules in water, and order 49 of 53 clearly different pairs rightly, but its differences are about as far off as the measured ones are large. Against films' etch rates it's 27 kJ/mol (30%) off for Si, Ge and their compounds, and 44 (54%) too low for metals' oxides. It orders only 24 of 35 clear pairs of films rightly, and wrongly makes nitride faster than silica in dilute HF, and Ge slower than Si in H₂O₂.", {"for": ["no further water molecules", "1 further water molecule"], "about": "The continuum alone hydrates a small ion too weakly, so with few waters the separate reactants lie too high, by tens of kJ/mol where there are none, and the levels above them are too low. The barrier can still be much higher, with so little water to carry a proton or hydrate the group that leaves."}, "Water's own path also runs in such a bath, so a barrier above water's doesn't mean that this etchant slows the step."], "members": [{"member": "no further water molecules", "note": "Associative.", "ωB97M-V": 38.5, "PBE0-D3(BJ)": 41.9, "r²SCAN-D4": 40.4, "LC-ωPBE-D3(BJ)": 37.1, "CCSD(T)": 41.3, "ωB97M-V in C-PCM": 40.7}, {"member": "1 further water molecule", "note": "Associative.", "ωB97M-V": 51.6, "PBE0-D3(BJ)": 58.5, "r²SCAN-D4": 54.4, "LC-ωPBE-D3(BJ)": 54.6, "CCSD(T)": 55.0, "ωB97M-V in C-PCM": 50.3}, {"member": "2 further water molecules", "note": "Associative.", "ωB97M-V": 44.0, "PBE0-D3(BJ)": 48.2, "r²SCAN-D4": 47.2, "LC-ωPBE-D3(BJ)": 43.2, "CCSD(T)": 47.8, "ωB97M-V in C-PCM": 44.8}, {"member": "4 further water molecules", "note": "Associative.", "ωB97M-V": 65.3, "PBE0-D3(BJ)": 66.3, "r²SCAN-D4": 60.8, "LC-ωPBE-D3(BJ)": 64.8, "ωB97M-V in C-PCM": 62.7}, {"member": "6 further water molecules", "note": "Associative.", "ωB97M-V": 58.3, "PBE0-D3(BJ)": 65.8, "r²SCAN-D4": 63.1, "LC-ωPBE-D3(BJ)": 61.1, "ωB97M-V in C-PCM": 60.3}], "agreement": {"margin": 4.0, "all methods": {"on_each_member's_sign": {"agree": 5, "disagree": 0}, "on_each_pair's_order": {"agree": 9, "disagree": 0, "too_close_to_tell": 1}}, "PBE0-D3(BJ) against ωB97M-V": {"on_each_member's_sign": {"agree": 5, "disagree": 0}, "on_each_pair's_order": {"agree": 9, "disagree": 0, "too_close_to_tell": 1}, "mean_difference": 4.6, "mean_absolute_difference_as_percent_of_the_mean_size": 8.9, "mean_absolute_difference_in_changes_between_members_as_percent_of_their_mean_size": 24.3}, "r²SCAN-D4 against ωB97M-V": {"on_each_member's_sign": {"agree": 5, "disagree": 0}, "on_each_pair's_order": {"agree": 9, "disagree": 0, "too_close_to_tell": 1}, "mean_difference": 1.64, "mean_absolute_difference_as_percent_of_the_mean_size": 6.7, "mean_absolute_difference_in_changes_between_members_as_percent_of_their_mean_size": 29.3}, "LC-ωPBE-D3(BJ) against ωB97M-V": {"on_each_member's_sign": {"agree": 5, "disagree": 0}, "on_each_pair's_order": {"agree": 9, "disagree": 0, "too_close_to_tell": 1}, "mean_difference": 0.62, "mean_absolute_difference_as_percent_of_the_mean_size": 3.3, "mean_absolute_difference_in_changes_between_members_as_percent_of_their_mean_size": 18.3}, "ωB97M-V in C-PCM against ωB97M-V": {"on_each_member's_sign": {"agree": 5, "disagree": 0}, "on_each_pair's_order": {"agree": 9, "disagree": 0, "too_close_to_tell": 1}, "mean_difference": 0.22, "mean_absolute_difference_as_percent_of_the_mean_size": 3.5, "mean_absolute_difference_in_changes_between_members_as_percent_of_their_mean_size": 19.0}, "CCSD(T) against ωB97M-V": {"on_each_member's_sign": {"agree": 3, "disagree": 0}, "on_each_pair's_order": {"agree": 3, "disagree": 0}, "mean_difference": 3.33, "mean_absolute_difference_as_percent_of_the_mean_size": 7.5, "mean_absolute_difference_in_changes_between_members_as_percent_of_their_mean_size": 7.6}}}, {"quantity": "the path's highest free energy above the separate reactants at 25 °C, in kJ/mol", "methods_and_checks": ["Each cluster is a free molecule, whose name gives the bond that breaks after a dash, or as atoms 1 and 2 of its SMILES, and one step's rate isn't a film's etch rate. The functionals' values are def2-TZVPD single points by PySCF 2.15.1, in SMD water unless another continuum is named, on B3LYP-D4's structures, which a learned potential proposed, and with B3LYP-D4's vibrations. Any CCSD(T) is Psi4 1.11's DLPNO, with MP2's correction to the basis limit and ωB97M-V's solvation. The separate reactants are the cluster alone, and the etchant with its waters, each at 1 mol/L but for water, which is pure. Every method's barrier is along the path whose top is the lowest found by ωB97M-V, though it may start from a minimum beside that path, and every method's highest free energy is on that same path, which needn't be the lowest by the other methods. These calculations missed their check against measurements. ωB97M-V's barriers are 13 kJ/mol (17%) off on average for molecules in water, and order 49 of 53 clearly different pairs rightly, but its differences are about as far off as the measured ones are large. Against films' etch rates it's 27 kJ/mol (30%) off for Si, Ge and their compounds, and 44 (54%) too low for metals' oxides. It orders only 24 of 35 clear pairs of films rightly, and wrongly makes nitride faster than silica in dilute HF, and Ge slower than Si in H₂O₂.", {"for": ["no further water molecules", "1 further water molecule"], "about": "The continuum alone hydrates a small ion too weakly, so with few waters the separate reactants lie too high, by tens of kJ/mol where there are none, and the levels above them are too low. The barrier can still be much higher, with so little water to carry a proton or hydrate the group that leaves."}, "Water's own path also runs in such a bath, so a barrier above water's doesn't mean that this etchant slows the step."], "members": [{"member": "no further water molecules", "ωB97M-V": -27.2, "PBE0-D3(BJ)": -30.0, "r²SCAN-D4": -35.5, "LC-ωPBE-D3(BJ)": -25.7, "CCSD(T)": -23.5, "ωB97M-V in C-PCM": -50.6}, {"member": "1 further water molecule", "ωB97M-V": -1.0, "PBE0-D3(BJ)": 0.6, "r²SCAN-D4": -6.9, "LC-ωPBE-D3(BJ)": 5.1, "CCSD(T)": 2.7, "ωB97M-V in C-PCM": -19.5}, {"member": "2 further water molecules", "ωB97M-V": 6.1, "PBE0-D3(BJ)": 5.4, "r²SCAN-D4": 0.9, "LC-ωPBE-D3(BJ)": 9.7, "CCSD(T)": 11.1, "ωB97M-V in C-PCM": -3.1}, {"member": "4 further water molecules", "ωB97M-V": 33.9, "PBE0-D3(BJ)": 28.9, "r²SCAN-D4": 21.5, "LC-ωPBE-D3(BJ)": 39.1, "ωB97M-V in C-PCM": 20.6}, {"member": "6 further water molecules", "ωB97M-V": 26.9, "PBE0-D3(BJ)": 27.7, "r²SCAN-D4": 22.2, "LC-ωPBE-D3(BJ)": 34.6, "ωB97M-V in C-PCM": 25.2}], "agreement": {"margin": 4.0, "all methods": {"on_each_member's_sign": {"agree": 3, "disagree": 1, "too_close_to_tell": 1}, "on_each_pair's_order": {"agree": 9, "disagree": 1}}, "PBE0-D3(BJ) against ωB97M-V": {"on_each_member's_sign": {"agree": 4, "disagree": 0, "too_close_to_tell": 1}, "on_each_pair's_order": {"agree": 9, "disagree": 0, "too_close_to_tell": 1}, "mean_difference": -1.22, "mean_absolute_difference_as_percent_of_the_mean_size": 11.5, "mean_absolute_difference_in_changes_between_members_as_percent_of_their_mean_size": 11.2}, "r²SCAN-D4 against ωB97M-V": {"on_each_member's_sign": {"agree": 3, "disagree": 0, "too_close_to_tell": 2}, "on_each_pair's_order": {"agree": 9, "disagree": 0, "too_close_to_tell": 1}, "mean_difference": -7.3, "mean_absolute_difference_as_percent_of_the_mean_size": 38.4, "mean_absolute_difference_in_changes_between_members_as_percent_of_their_mean_size": 12.3}, "LC-ωPBE-D3(BJ) against ωB97M-V": {"on_each_member's_sign": {"agree": 4, "disagree": 0, "too_close_to_tell": 1}, "on_each_pair's_order": {"agree": 10, "disagree": 0}, "mean_difference": 4.82, "mean_absolute_difference_as_percent_of_the_mean_size": 25.3, "mean_absolute_difference_in_changes_between_members_as_percent_of_their_mean_size": 9.9}, "ωB97M-V in C-PCM against ωB97M-V": {"on_each_member's_sign": {"agree": 3, "disagree": 0, "too_close_to_tell": 2}, "on_each_pair's_order": {"agree": 9, "disagree": 1}, "mean_difference": -13.2, "mean_absolute_difference_as_percent_of_the_mean_size": 69.5, "mean_absolute_difference_in_changes_between_members_as_percent_of_their_mean_size": 35.1}, "CCSD(T) against ωB97M-V": {"on_each_member's_sign": {"agree": 2, "disagree": 0, "too_close_to_tell": 1}, "on_each_pair's_order": {"agree": 3, "disagree": 0}, "mean_difference": 4.13, "mean_absolute_difference_as_percent_of_the_mean_size": 36.2, "mean_absolute_difference_in_changes_between_members_as_percent_of_their_mean_size": 3.9}}}]}